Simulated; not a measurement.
{"material": "I4₁/a BaWO₄(101) on I4₁/amd TiO₂(101)", "family": "junctions of semiconductors and insulators", "design": {"substrate": "TiO2 I4_1/amd", "film": "BaWO4", "fit": 1}, "method": "One abrupt interface between two stoichiometric slabs in vacuum, at 0 K, with the film strained to the substrate. Indices are on the axes of each space group's standard setting. Each crystal was relaxed beforehand in r²SCAN+rVV10 in VASP. The learned potential PET-MAD ranked its faces and endings, and with D3 chose the arrangement, and but for magnetic metals and some other magnets set the film's thinning and inner displacements and each slab's far face, which DFT holds as they are. r²SCAN+rVV10 in our DFT code (PAW, 480 eV, dipole correction) relaxed up to 6 Å on each side of the interface, and the same atoms of each slab alone, for up to three pairs of endings. The values are those of the pair with the highest work of separation less the cost of its two cuts, which is the potential's less what the bare slabs gain in DFT. Band edges are those of the unstrained bulk crystals in HSE06, plus any spin–orbit shift from r²SCAN in VASP, lined up by the atoms' potentials in each slab's middle, and followed to the interface along any field there.", "check_against_measurements": {"summary": "The valence offsets were compared with published measurements on 103 pairs, whatever face was measured, and the conduction offsets on 40, many of them derived from measured gaps. They were 0.91 and 0.93 eV off (root mean square). Half of the valence offsets were within 0.38 eV, but 19 missed by over 1 eV, and the worst by 3.9 eV. Sorted afterwards, those with a face that is said to be made neutral by a partly filled plane, or with a warning of a field, did no better than predicting no change, and those with a gap of over 6 eV were about 1.2 eV off. The work and the dipole are unchecked. About a fifth of the library was added after this comparison: most of its magnets, ordered alloys and semimetals, every crystal of over 24 atoms, and those with Pr, Nd or a noble gas.", "properties": {"valence offset": {"bar": "missed, with a mean error in a change of 0.92 eV, against a bar of 0.35 and 1.76 for predicting no change", "least_change_taken_as_resolved": "0.95 eV"}, "conduction offset": {"bar": "missed, with a mean error in a change of 0.70 eV, against a bar of 0.35 and 1.42 for predicting no change", "least_change_taken_as_resolved": "0.95 eV"}}}, "known_limit": "Our DFT code often warns that a k-mesh, which is shifted off Γ, lacks the crystal's symmetry. For 107 bulk crystals with that warning, the HSE06 gaps were within 0.1 eV of VASP's. Its effect on the slabs is untested.", "warnings": ["Nothing tests how far the two crystals would react in time, or whether this interface could be grown. Other faces, endings or oxygen contents can give very different values."], "caution": "Some of these results are doubtful; see the notes after them.", "substrate": {"formula": "TiO2", "space_group": "I4_1/amd", "lattice_lengths_A": [3.785, 3.785, 9.516], "face": "(101)", "cells_in_the_ending": 1, "outer_planes_before_relaxing": "O, TiO at 0.8 Å, TiO at 1.5 Å, O at 2.3 Å", "on_the_relaxed_bare_face": "each element's outermost atom lies at a depth of 0.0 Å for O and 0.8 Å for Ti", "hse06_gap_eV": 3.59, "r2scan_rvv10_gap_without_spin_orbit_coupling_eV": 2.48, "spin_orbit_coupling_included": false, "bare_ionisation_energy_eV": 8.53, "bare_electron_affinity_eV": 4.94}, "film": {"formula": "BaWO4", "space_group": "I4_1/a", "lattice_lengths_A": [5.609, 5.609, 12.56], "face": "(101)", "cells_in_the_ending": 1, "outer_planes_before_relaxing": "BaO, O at 0.5 Å, O at 1.0 Å, WO at 1.4 Å", "on_the_relaxed_bare_face": "each element's outermost atom lies at a depth of 0.0 Å for O, 0.1 Å for Ba and 1.1 Å for W", "note": "The lattice lengths are the unstrained crystal's, and the bare levels the strained film's.", "hse06_gap_eV": 6.22, "r2scan_rvv10_gap_without_spin_orbit_coupling_eV": 5.19, "spin_orbit_coupling_included": true, "bare_ionisation_energy_eV": 6.65, "bare_electron_affinity_eV": 0.44}, "fit": "1 cell of BaWO₄(101) on 2 of TiO₂(101), with [010] along [1-1-1], in 38.8 Å² and 120 atoms; the film is strained by +3.4% and −2.8% in the plane and +0.1% along its normal", "values": {"valence_offset_eV": -0.74, "conduction_offset_eV": 1.88, "work_of_separation_J_per_m2": 0.91, "shortest_distance_across_A": 2.22, "interface_dipole_eV": -2.63, "alignment": "straddling (type I), with the lower conduction edge in TiO₂ and the higher valence edge in TiO₂"}, "standard_errors": {}, "definitions": {"valence_offset_eV": "The film's valence edge less the substrate's.", "conduction_offset_eV": "The film's conduction edge less the substrate's.", "work_of_separation_J_per_m2": "The energy to part the interface into two relaxed slabs, with the film still strained.", "shortest_distance_across_A": "The shortest distance between an atom of the substrate and one of the film.", "interface_dipole_eV": "How far joining raises the film's levels against the substrate's, from where a common vacuum level puts them."}, "search": ["the learned potential PET-MAD, with D3's dispersion, relaxed 32 placings, and has a work of separation of 0.97 J/m² for this one", "TiO₂ ends, before relaxing and in one cell of its face, in O, TiO at 0.8 Å, TiO at 1.5 Å, O at 2.3 Å", "BaWO₄ ends, before relaxing and in one cell of its face, in BaO, O at 0.5 Å, O at 1.0 Å, WO at 1.4 Å"], "other_endings": [], "bonding": "shortest distance across 2.22 Å (O–Ti, the film's atom first); contacts within 1.17 times their covalent radii and 0.7 Å of both atoms' shortest: O–Ti 5.2 per nm² at 2.22–2.23 Å, Ba–O 7.7 per nm² at 2.66–2.89 Å", "structure": {"cell_A": [[1.893, 5.121, 0.0], [-7.571, 0.0, 0.0], [0.0, 0.0, 53.76]], "symbols": "O Ti O O Ti O O Ti O O Ti O O Ti O O Ti O O Ti O O Ti O O Ti O O Ti O O Ti O O Ti O O Ti O O Ti O O Ti O O Ti O O Ti O O Ti O O Ti O O Ti O O Ti O O Ti O O Ti O O Ti O Ba O O O W O O W O O O Ba Ba O O O W O O W O O O Ba Ba O O O W O O W O O O Ba Ba O O O W O O W O O O Ba", "substrate_atoms": 72, "positions_from_the_learned_potential_A": [[-3.79, 0.95, 6.53], [-3.79, 2.56, 7.39], [-1.89, 3.06, 7.17], [-3.79, 4.52, 7.94], [-1.9, 4.89, 7.96], [-3.79, 1.63, 8.9], [-1.89, 4.5, 9.99], [-3.78, 1.14, 10.79], [-1.89, 1.54, 10.92], [-3.79, 3.02, 11.47], [-1.89, 3.39, 11.62], [-3.79, 0.11, 12.35], [-1.89, 3.05, 13.52], [-1.89, 4.9, 14.26], [-1.89, 0.14, 14.4], [-3.79, 1.62, 14.99], [-1.89, 1.99, 15.14], [-1.89, 3.83, 15.87], [-1.89, 1.65, 17.04], [-1.89, 3.5, 17.77], [-3.79, 3.86, 17.92], [-3.79, 0.22, 18.51], [-1.89, 0.59, 18.65], [-1.89, 2.43, 19.39], [-1.89, 0.25, 20.56], [-1.89, 2.1, 21.29], [-3.79, 2.46, 21.41], [-1.89, 3.94, 21.99], [-3.78, 4.31, 22.13], [-1.89, 1.01, 22.9], [-3.75, 3.94, 24.03], [-1.9, 0.68, 24.9], [-3.77, 1.11, 24.93], [-1.9, 2.53, 25.82], [-3.81, 3.0, 25.62], [-3.7, 4.73, 26.34], [-0.0, 0.95, 6.53], [-0.0, 2.56, 7.39], [-5.68, 3.06, 7.17], [-0.0, 4.52, 7.94], [-5.69, 4.89, 7.96], [-0.0, 1.63, 8.9], [-5.68, 4.5, 9.99], [0.0, 1.14, 10.79], [-5.68, 1.54, 10.92], [-0.0, 3.02, 11.47], [-5.68, 3.39, 11.62], [-0.0, 0.11, 12.35], [-5.68, 3.05, 13.52], [-5.68, 4.9, 14.26], [-5.68, 0.14, 14.4], [-0.0, 1.62, 14.99], [-5.68, 1.99, 15.14], [-5.68, 3.83, 15.87], [-5.68, 1.65, 17.04], [-5.68, 3.5, 17.77], [0.0, 3.86, 17.92], [-0.0, 0.22, 18.51], [-5.68, 0.59, 18.65], [-5.68, 2.43, 19.39], [-5.68, 0.25, 20.56], [-5.68, 2.1, 21.29], [0.0, 2.47, 21.42], [-5.68, 3.94, 22.02], [-0.0, 4.33, 22.15], [-5.67, 1.0, 22.88], [-0.05, 3.93, 24.04], [-5.67, 0.69, 24.82], [-0.01, 1.07, 24.95], [-5.68, 2.58, 25.46], [0.03, 2.96, 25.62], [-0.06, 4.69, 26.35], [-4.88, 2.42, 47.09], [-2.34, 3.22, 47.23], [0.47, 3.8, 46.88], [-6.83, 0.76, 46.34], [-1.13, 3.91, 46.13], [-3.5, 0.5, 45.88], [-4.38, 3.56, 44.84], [-6.87, 0.12, 44.69], [-1.13, 3.07, 44.54], [-0.92, 0.09, 43.94], [-5.8, 1.13, 43.69], [-3.14, 1.64, 43.42], [0.51, 3.09, 42.19], [-4.45, 3.74, 41.93], [-1.74, 4.63, 41.69], [-1.61, 1.73, 41.18], [-3.33, 4.65, 40.89], [-5.76, 1.21, 40.66], [0.87, 4.38, 39.8], [-1.57, 0.95, 39.58], [-3.29, 3.87, 39.28], [-3.16, 0.96, 38.78], [-0.44, 1.85, 38.53], [-5.41, 2.5, 38.28], [-1.69, 3.94, 37.06], [0.92, 4.59, 36.81], [-5.83, 0.36, 36.56], [-3.81, 2.58, 36.06], [-7.43, 0.38, 35.76], [-0.39, 2.06, 35.54], [-3.23, 0.11, 34.68], [-3.77, 1.8, 34.45], [-5.49, 4.72, 34.16], [-5.36, 1.81, 33.65], [-2.65, 2.7, 33.41], [-0.04, 3.35, 33.15], [-3.96, 4.73, 31.86], [-3.23, 0.24, 31.67], [-0.47, 1.15, 31.66], [-5.76, 3.3, 30.18], [-2.03, 1.23, 30.79], [-2.51, 2.93, 30.55], [-5.6, 0.62, 29.37], [-5.7, 2.28, 28.74], [-1.86, 0.57, 29.19], [0.39, 2.48, 27.74], [-4.22, 2.51, 27.74], [-1.87, 4.11, 28.24]], "relaxed_positions_A": [[-3.79, 0.95, 6.53], [-3.79, 2.56, 7.39], [-1.89, 3.06, 7.17], [-3.79, 4.52, 7.94], [-1.9, 4.89, 7.96], [-3.79, 1.63, 8.9], [-1.89, 4.5, 9.99], [-3.78, 1.14, 10.79], [-1.89, 1.54, 10.92], [-3.79, 3.02, 11.47], [-1.89, 3.39, 11.62], [-3.79, 0.11, 12.35], [-1.89, 3.05, 13.52], [-1.89, 4.9, 14.26], [-1.89, 0.14, 14.4], [-3.79, 1.62, 14.99], [-1.89, 1.99, 15.14], [-1.89, 3.83, 15.87], [-1.89, 1.65, 17.04], [-1.89, 3.5, 17.77], [-3.79, 3.86, 17.92], [-3.79, 0.22, 18.51], [-1.89, 0.59, 18.65], [-1.89, 2.43, 19.39], [-1.89, 0.25, 20.56], [-1.89, 2.1, 21.29], [-3.79, 2.46, 21.42], [-1.89, 3.94, 22.0], [-3.78, 4.32, 22.13], [-1.89, 1.02, 22.91], [-3.76, 3.94, 24.04], [-1.9, 0.69, 24.9], [-3.77, 1.12, 24.95], [-1.9, 2.53, 25.83], [-3.82, 3.01, 25.63], [-3.7, 4.74, 26.36], [-0.0, 0.95, 6.53], [-0.0, 2.56, 7.39], [-5.68, 3.06, 7.17], [-0.0, 4.52, 7.94], [-5.69, 4.89, 7.96], [-0.0, 1.63, 8.9], [-5.68, 4.5, 9.99], [0.0, 1.14, 10.79], [-5.68, 1.54, 10.92], [0.0, 3.02, 11.47], [-5.68, 3.39, 11.62], [0.0, 0.11, 12.35], [-5.68, 3.05, 13.52], [-5.68, 4.9, 14.26], [-5.68, 0.14, 14.4], [0.0, 1.62, 14.99], [-5.68, 1.99, 15.14], [-5.68, 3.83, 15.87], [-5.68, 1.65, 17.04], [-5.68, 3.5, 17.77], [0.0, 3.86, 17.92], [0.0, 0.22, 18.51], [-5.68, 0.59, 18.65], [-5.68, 2.43, 19.39], [-5.68, 0.25, 20.56], [-5.68, 2.1, 21.29], [0.0, 2.47, 21.43], [-5.68, 3.94, 22.03], [-0.0, 4.33, 22.15], [-5.67, 1.01, 22.89], [-0.04, 3.93, 24.06], [-5.67, 0.7, 24.83], [-0.01, 1.07, 24.97], [-5.68, 2.58, 25.49], [0.03, 2.98, 25.63], [-0.08, 4.69, 26.36], [-4.85, 2.42, 47.06], [-2.32, 3.22, 47.2], [0.5, 3.8, 46.85], [-6.8, 0.76, 46.31], [-1.1, 3.91, 46.11], [-3.47, 0.5, 45.86], [-4.35, 3.56, 44.82], [-6.84, 0.12, 44.67], [-1.1, 3.07, 44.52], [-0.89, 0.09, 43.91], [-5.78, 1.13, 43.67], [-3.11, 1.64, 43.4], [0.54, 3.09, 42.16], [-4.43, 3.74, 41.91], [-1.71, 4.63, 41.67], [-1.58, 1.73, 41.16], [-3.3, 4.65, 40.87], [-5.73, 1.21, 40.64], [0.89, 4.38, 39.78], [-1.54, 0.95, 39.56], [-3.26, 3.87, 39.26], [-3.13, 0.96, 38.75], [-0.42, 1.85, 38.51], [-5.38, 2.5, 38.26], [-1.66, 3.94, 37.04], [0.94, 4.59, 36.79], [-5.81, 0.36, 36.54], [-3.79, 2.58, 36.03], [-7.4, 0.38, 35.74], [-0.37, 2.06, 35.52], [-3.2, 0.11, 34.65], [-3.74, 1.8, 34.43], [-5.46, 4.72, 34.13], [-5.34, 1.81, 33.63], [-2.62, 2.7, 33.38], [-0.01, 3.35, 33.13], [-3.94, 4.74, 31.85], [-3.23, 0.24, 31.66], [-0.45, 1.16, 31.65], [-5.75, 3.29, 30.22], [-2.02, 1.23, 30.78], [-2.51, 2.93, 30.53], [-5.61, 0.62, 29.37], [-5.7, 2.28, 28.76], [-1.84, 0.56, 29.18], [0.39, 2.5, 27.77], [-4.22, 2.52, 27.77], [-1.88, 4.13, 28.24]], "largest_force_eV_per_A": 0.021}, "notes_on_the_results": {"warnings": ["The joined cell has rearranged, moving an atom of O in BaWO₄ by 1.3 Å, and another search could end elsewhere."]}, "run_times": ["structure search with the learned potential PET-MAD and D3 (120 atoms): 224 s on 16 vCPUs (AMD EPYC).", "r²SCAN+rVV10 potentials and edges of a bulk crystal in our DFT code, 2 runs (6 to 12 atoms): 6 to 7 s each on 16 vCPUs (AMD EPYC, Intel Xeon).", "HSE06 band edges of a bulk crystal in our DFT code, 2 runs (6 to 12 atoms): 8 to 25 s each on 16 vCPUs (AMD EPYC, Intel Xeon).", "r²SCAN+rVV10 relaxation of a slab in our DFT code, 3 runs (48 to 120 atoms): 67 to 288 s each on 16 vCPUs (Intel Xeon).", "r²SCAN+rVV10 single point of a slab in our DFT code, 3 runs (48 to 120 atoms): 41 to 127 s each on 16 vCPUs (Intel Xeon)."]}